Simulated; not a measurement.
{"material": "R-3c Ga₂O₃(0001) on Fd-3m C(111)", "family": "junctions of semiconductors and insulators", "design": {"substrate": "C", "film": "Ga2O3 R-3c", "fit": 1}, "method": "One abrupt interface between two stoichiometric slabs in vacuum, at 0 K, with the film strained to the substrate. Indices are on the axes of each space group's standard setting. Each crystal was relaxed beforehand in r²SCAN+rVV10 in VASP. The learned potential PET-MAD ranked its faces and endings, and with D3 chose the arrangement, and but for magnetic metals and some other magnets set the film's thinning and inner displacements and each slab's far face, which DFT holds as they are. r²SCAN+rVV10 in our DFT code (PAW, 480 eV, dipole correction) relaxed up to 6 Å on each side of the interface, and the same atoms of each slab alone, for up to three pairs of endings. The values are those of the pair with the highest work of separation less the cost of its two cuts, which is the potential's less what the bare slabs gain in DFT. That pair's bare substrate is then looked up in a table, made once beforehand, of the slabs that this library's calculations relaxed for the same cut of that face. The lowest in the same cell and on the same k-mesh is taken, unless one on another mesh, or in a smaller cell that tiles this one, is clearly lower. Any with more paired anions is passed over. The table's slab is run as it stands, in this cell and on this k-mesh, and here it's 2.31 J/m² lower than the search's own. So the work of separation, the substrate's bare levels and the dipole are that slab's. The bare film is the search's own, and may not be its lowest. The film is then joined to that slab again, as it is wherever under 0.5 J/m² of work is left, or under 1.1 where only the bare slab has rebuilt diamond's (111) face. On that build the new cell ends 0.91 J/m² below the first, so it's reported, and its positions from the learned potential are that placing's. The single points of both bare slabs are then that build's too, as are the bulk runs that line the slabs up. HSE06's edges are from an earlier build, and keep the places that they have there against the middle of r²SCAN+rVV10's gap. Band edges are those of the unstrained bulk crystals in HSE06, plus any spin–orbit shift, lined up by the atoms' potentials in each slab's middle, and followed to the interface along any field there. The spin–orbit shifts of Ga₂O₃ are from r²SCAN in VASP.", "check_against_measurements": {"summary": "The valence offsets were compared with published measurements on 103 pairs, whatever face was measured, and the conduction offsets on 40, many of them derived from measured gaps. They were 0.91 and 0.93 eV off (root mean square). Half of the valence offsets were within 0.38 eV, but 19 missed by over 1 eV, and the worst by 3.9 eV. Sorted afterwards, those with a face that is said to be made neutral by a partly filled plane, or with a warning of a field, did no better than predicting no change, and those with a gap of over 6 eV were about 1.2 eV off. The work and the dipole are unchecked. About a fifth of the library was added after this comparison: most of its magnets, ordered alloys and semimetals, every crystal of over 24 atoms, and those with Pr, Nd or a noble gas.", "properties": {"valence offset": {"bar": "missed, with a mean error in a change of 0.92 eV, against a bar of 0.35 and 1.76 for predicting no change", "least_change_taken_as_resolved": "0.95 eV"}, "conduction offset": {"bar": "missed, with a mean error in a change of 0.70 eV, against a bar of 0.35 and 1.42 for predicting no change", "least_change_taken_as_resolved": "0.95 eV"}}}, "known_limit": "Our DFT code often warns that a k-mesh, which is shifted off Γ, lacks the crystal's symmetry. For 107 bulk crystals with that warning, the HSE06 gaps were within 0.1 eV of VASP's. Its effect on the slabs is untested.", "warnings": ["Nothing tests how far the two crystals would react in time, or whether this interface could be grown. Other faces, endings or oxygen contents can give very different values."], "caution": "Some of these results are doubtful; see the notes after them.", "substrate": {"formula": "C", "space_group": "Fd-3m", "lattice_lengths_A": [3.559, 3.559, 3.559], "face": "(111)", "cells_in_the_ending": 1, "outer_planes_before_relaxing": "C, C at 0.5 Å, C at 2.1 Å, C at 2.6 Å", "hse06_gap_eV": 5.3, "r2scan_rvv10_gap_without_spin_orbit_coupling_eV": 4.33, "spin_orbit_coupling_included": false, "bare_ionisation_energy_eV": null, "bare_electron_affinity_eV": null}, "film": {"formula": "Ga2O3", "space_group": "R-3c", "lattice_lengths_A": [4.985, 4.985, 13.421], "face": "(0001)", "cells_in_the_ending": 1, "outer_planes_before_relaxing": "Ga, O₃ at 0.8 Å, Ga at 1.6 Å, Ga at 2.2 Å", "on_the_relaxed_bare_face": "each element's outermost atom lies at a depth of 0.0 Å for Ga and 0.1 Å for O", "note": "The lattice lengths are the unstrained crystal's, and the bare levels the strained film's.", "hse06_gap_eV": 4.63, "r2scan_rvv10_gap_without_spin_orbit_coupling_eV": 3.53, "spin_orbit_coupling_included": true, "bare_ionisation_energy_eV": null, "bare_electron_affinity_eV": null}, "fit": "1 cell of Ga₂O₃(0001) on 4 of C(111), with [11-20] along [10-1], in 21.9 Å² and 100 atoms; the film is strained by +0.9% and +0.9% in the plane and −0.6% along its normal", "values": {"valence_offset_eV": null, "conduction_offset_eV": null, "work_of_separation_J_per_m2": null, "shortest_distance_across_A": 2.54, "interface_dipole_eV": null, "alignment": null}, "standard_errors": {}, "definitions": {"valence_offset_eV": "The film's valence edge less the substrate's.", "conduction_offset_eV": "The film's conduction edge less the substrate's.", "work_of_separation_J_per_m2": "The energy to part the interface into two relaxed slabs, with the film still strained.", "shortest_distance_across_A": "The shortest distance between an atom of the substrate and one of the film.", "interface_dipole_eV": "How far joining raises the film's levels against the substrate's, from where a common vacuum level puts them."}, "search": ["C ends, before relaxing and in one cell of its face, in C, C at 0.5 Å, C at 2.1 Å, C at 2.6 Å", "Ga₂O₃ ends, before relaxing and in one cell of its face, in Ga, O₃ at 0.8 Å, Ga at 1.6 Å, Ga at 2.2 Å", "the far face of C, away from the interface, is capped with hydrogen, which the count of atoms includes"], "other_endings": [], "bonding": "shortest distance across 2.54 Å (Ga–C, the film's atom first); contacts within 1.17 times their covalent radii and 0.7 Å of both atoms' shortest: none", "structure": {"cell_A": [[5.033, 0.0, 0.0], [-2.516, 4.359, 0.0], [0.0, 0.0, 46.08]], "symbols": "C C C C C C C C C C C C C C H C C C C C C C C C C C C C C H C C C C C C C C C C C C C C H C C C C C C C C C C C C C C H Ga O O O Ga Ga O O O Ga Ga O O O Ga Ga O O O Ga Ga O O O Ga Ga O O O Ga Ga O O O Ga Ga O O O Ga", "substrate_atoms": 60, "positions_from_the_learned_potential_A": [[1.26, 0.73, 7.84], [0.0, 1.45, 8.33], [0.0, 1.45, 9.87], [-2.52, 4.36, 10.38], [0.0, 0.0, 11.92], [1.26, 0.73, 12.43], [1.26, 0.73, 13.97], [0.0, 1.45, 14.49], [0.0, 1.45, 16.03], [0.0, 0.0, 16.54], [-0.0, 0.0, 18.18], [1.26, 0.78, 18.62], [1.25, 1.34, 20.14], [-0.0, 2.25, 20.14], [1.26, 0.73, 6.74], [0.0, 2.91, 7.84], [-1.26, 3.63, 8.33], [-1.26, 3.63, 9.87], [-1.26, 2.18, 10.38], [-1.26, 2.18, 11.92], [0.0, 2.91, 12.43], [0.0, 2.91, 13.97], [-1.26, 3.63, 14.49], [-1.26, 3.63, 16.03], [-1.26, 2.18, 16.54], [-1.26, 2.18, 18.02], [-0.0, 2.83, 18.6], [-0.0, 3.63, 20.84], [-1.26, 4.32, 20.84], [0.0, 2.91, 6.74], [3.78, 0.73, 7.84], [2.52, 1.45, 8.33], [2.52, 1.45, 9.87], [0.0, 4.36, 10.38], [2.52, 0.0, 11.92], [3.77, 0.73, 12.43], [3.77, 0.73, 13.97], [2.52, 1.45, 14.49], [2.52, 1.45, 16.03], [2.52, 0.0, 16.54], [2.52, 0.0, 18.18], [3.77, 0.78, 18.62], [3.77, 1.34, 20.14], [2.51, 2.25, 20.13], [3.78, 0.73, 6.74], [2.52, 2.91, 7.84], [1.26, 3.63, 8.33], [1.26, 3.63, 9.87], [1.26, 2.18, 10.38], [1.26, 2.18, 11.92], [2.52, 2.91, 12.43], [2.52, 2.91, 13.97], [1.26, 3.63, 14.49], [1.26, 3.63, 16.03], [1.26, 2.18, 16.54], [1.26, 2.18, 18.02], [2.52, 2.83, 18.59], [2.51, 3.63, 20.83], [1.25, 4.32, 20.84], [2.52, 2.91, 6.74], [2.32, 3.58, 39.34], [1.48, 2.01, 39.23], [-0.94, 3.64, 39.23], [3.89, 0.72, 39.23], [-0.2, 2.12, 38.36], [2.32, 0.67, 38.0], [0.58, 0.78, 37.01], [0.58, 3.47, 37.01], [3.28, 2.12, 37.01], [2.32, 3.58, 36.16], [-0.2, 2.12, 35.59], [4.07, 0.54, 34.77], [1.56, 2.26, 34.77], [-1.19, 3.58, 34.77], [2.32, 0.67, 33.96], [2.32, 3.58, 33.36], [0.57, 3.71, 32.55], [3.08, 1.99, 32.55], [0.79, 0.67, 32.55], [-0.2, 2.12, 31.73], [2.32, 0.67, 31.14], [-0.96, 3.45, 30.32], [4.07, 0.8, 30.32], [1.33, 2.12, 30.32], [2.32, 3.58, 29.51], [-0.2, 2.12, 28.91], [3.08, 2.25, 28.11], [0.57, 0.54, 28.1], [0.79, 3.58, 28.11], [2.32, 0.67, 27.28], [2.32, 3.58, 26.73], [1.54, 2.02, 25.87], [-0.97, 3.68, 25.87], [3.88, 0.67, 25.86], [-0.2, 2.12, 24.88], [2.32, 0.67, 24.51], [0.64, 0.79, 23.65], [0.54, 3.52, 23.65], [3.26, 2.07, 23.65], [2.32, 3.58, 23.58]], "relaxed_positions_A": [[1.26, 0.73, 7.84], [0.0, 1.45, 8.33], [0.0, 1.45, 9.87], [-2.52, 4.36, 10.38], [0.0, 0.0, 11.92], [1.26, 0.73, 12.43], [1.26, 0.73, 13.97], [0.0, 1.45, 14.49], [0.0, 1.45, 16.03], [0.0, 0.0, 16.54], [0.01, 0.0, 18.18], [1.26, 0.78, 18.61], [1.27, 1.34, 20.14], [0.01, 2.25, 20.14], [1.26, 0.73, 6.74], [0.0, 2.91, 7.84], [-1.26, 3.63, 8.33], [-1.26, 3.63, 9.87], [-1.26, 2.18, 10.38], [-1.26, 2.18, 11.92], [0.0, 2.91, 12.43], [0.0, 2.91, 13.97], [-1.26, 3.63, 14.49], [-1.26, 3.63, 16.03], [-1.26, 2.18, 16.54], [-1.25, 2.18, 18.02], [0.01, 2.83, 18.59], [-0.0, 3.63, 20.82], [-1.24, 4.33, 20.82], [0.0, 2.91, 6.74], [3.78, 0.73, 7.84], [2.52, 1.45, 8.33], [2.52, 1.45, 9.87], [0.0, 4.36, 10.38], [2.52, 0.0, 11.92], [3.77, 0.73, 12.43], [3.77, 0.73, 13.97], [2.52, 1.45, 14.49], [2.52, 1.45, 16.03], [2.52, 0.0, 16.54], [2.52, -0.0, 18.18], [3.78, 0.78, 18.61], [3.78, 1.34, 20.15], [2.52, 2.26, 20.13], [3.78, 0.73, 6.74], [2.52, 2.91, 7.84], [1.26, 3.63, 8.33], [1.26, 3.63, 9.87], [1.26, 2.18, 10.38], [1.26, 2.18, 11.92], [2.52, 2.91, 12.43], [2.52, 2.91, 13.97], [1.26, 3.63, 14.49], [1.26, 3.63, 16.03], [1.26, 2.18, 16.54], [1.27, 2.18, 18.02], [2.52, 2.83, 18.59], [2.51, 3.63, 20.85], [1.26, 4.33, 20.81], [2.52, 2.91, 6.74], [2.38, 3.56, 39.28], [1.54, 2.0, 39.16], [-0.88, 3.63, 39.17], [3.95, 0.71, 39.17], [-0.14, 2.11, 38.3], [2.38, 0.66, 37.93], [0.64, 0.76, 36.95], [0.64, 3.46, 36.95], [3.34, 2.11, 36.94], [2.38, 3.56, 36.1], [-0.14, 2.11, 35.53], [4.13, 0.53, 34.71], [1.62, 2.24, 34.71], [-1.13, 3.56, 34.71], [2.38, 0.66, 33.9], [2.38, 3.56, 33.3], [0.62, 3.69, 32.48], [3.14, 1.98, 32.48], [0.85, 0.66, 32.48], [-0.14, 2.11, 31.67], [2.38, 0.66, 31.07], [-0.9, 3.43, 30.26], [4.13, 0.79, 30.26], [1.39, 2.11, 30.26], [2.38, 3.56, 29.45], [-0.14, 2.11, 28.85], [3.14, 2.23, 28.05], [0.63, 0.52, 28.05], [0.85, 3.57, 28.04], [2.38, 0.66, 27.23], [2.38, 3.56, 26.65], [1.61, 1.99, 25.82], [-0.91, 3.65, 25.81], [3.94, 0.66, 25.81], [-0.13, 2.1, 24.83], [2.39, 0.65, 24.48], [0.72, 0.77, 23.59], [0.62, 3.49, 23.63], [3.33, 2.03, 23.55], [2.4, 3.55, 23.39]], "largest_force_eV_per_A": 0.134}, "notes_on_the_results": {"warnings": ["Alone, the slab of C has states deep in its gap, as a face that isn't fully reconstructed does. Its bare levels, the dipole and the work may therefore be far from a real surface's, and so may the line-up where the crystals hardly bond.", "The comparison with measurements had each search's own bare slabs and joined cell, so it doesn't test a work that is found this way."], "why_null": "Values of bare_ionisation_energy_eV, bare_electron_affinity_eV, valence_offset_eV, conduction_offset_eV, work_of_separation_J_per_m2, interface_dipole_eV and alignment that aren't known to be sound are left out."}, "run_times": ["structure search with the learned potential PET-MAD and D3 (100 atoms): 214 s on 16 vCPUs (Intel Xeon).", "r²SCAN+rVV10 potentials and edges of a bulk crystal in our DFT code, 2 runs (2 to 10 atoms): 5 to 7 s each on 16 vCPUs (AMD EPYC).", "HSE06 band edges of a bulk crystal in our DFT code, 2 runs (2 to 10 atoms): 4 to 7 s each on 16 vCPUs (AMD EPYC).", "r²SCAN+rVV10 relaxation of a slab in our DFT code, 5 runs (40 to 100 atoms): 36 to 376 s each on 16 vCPUs (AMD EPYC, Intel Xeon).", "r²SCAN+rVV10 single point of a slab in our DFT code, 3 runs (40 to 100 atoms): 18 to 98 s each on 16 vCPUs (AMD EPYC, Intel Xeon).", "r²SCAN+rVV10 single point of the table's slab in our DFT code (60 atoms): 30 s on 16 vCPUs (AMD EPYC).", "r²SCAN+rVV10 single point of a slab in our DFT code, 2 runs (100 atoms): 63 to 120 s each on 16 vCPUs (Intel Xeon).", "r²SCAN+rVV10 single point of a slab in our DFT code, 2 runs (40 to 60 atoms): 21 to 24 s each on 8 vCPUs (AMD EPYC).", "potentials and band edges of a bulk crystal in our DFT code, in r²SCAN+rVV10, 2 runs (2 to 10 atoms): 4 to 6 s each on 16 vCPUs (AMD EPYC, Intel Xeon).", "search of a film's placings with the learned potential PET-MAD and D3 (100 atoms): 85 s on 16 vCPUs (AMD EPYC).", "r²SCAN+rVV10 relaxation of a slab in our DFT code (100 atoms): 418 s on 16 vCPUs (Intel Xeon).", "HSE06 band edges of C, at listed points and over the zone, in our DFT code (2 atoms): 6 s on 16 vCPUs (AMD EPYC).", "HSE06 band edges of Ga₂O₃, at listed points and over the zone, in our DFT code (10 atoms): 16 s on 16 vCPUs (Intel Xeon)."]}